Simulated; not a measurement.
{"formula": "Mg3PoO6", "space_group": "R-3", "property": "effective masses", "method": {"name": "r²SCAN without spin–orbit coupling or phonons, as the bare bands' conductivity masses, averaged over each edge's carriers at 300 K", "program": "The DFT code and BoltzTraP2 26.3.1"}, "notes": ["A carrier's mass is the harmonic mean over directions.", "The distance to the next band is the least at one k-point, among the states within 0.1 eV of the edge.", "Spin–orbit coupling on its heavy atoms can change the masses markedly.", "Coordinates of k are in the reciprocal axes of the conventional cell.", "The remaining notes are on the crystal's structure and ground state.", "Rough estimates, from structures that learned potentials relaxed, put some other structures of this formula higher, and DFT didn't calculate them.", "Nearly all the compounds of Po from which the hull is built are copies of like elements' compounds, so a missing competing phase is likelier than usual."], "caution": "Some of these results are doubtful; see the notes after them.", "values": {"electron_mass_mₑ": 0.51, "electron_masses_by_direction_mₑ": {"in the ab plane": 0.47, "along c": 0.59}, "electron_density_of_states_mass_mₑ": 0.49, "effective_density_of_conduction_states_at_300_K_per_cm3": 8.5e+18, "conduction_bottom_at": "Γ", "distance_to_the_next_conduction_band_eV": 1.03, "hole_mass_mₑ": 4.8, "hole_masses_by_direction_mₑ": {"in the ab plane": 4.8, "along c": 4.8}, "hole_density_of_states_mass_mₑ": 11, "effective_density_of_valence_states_at_300_K_per_cm3": 9.5e+20, "valence_top_at": "zone-boundary point k = (0.5, 0.5, 0)", "distance_to_the_next_valence_band_eV": 0.07}, "structure": {"cell": {"a": 8.765, "c": 10.578}, "sites": [["Mg", "18f", 0.04, 0.2641, 0.2122], ["Po", "3a", 0, 0, 0], ["Po", "3b", 0, 0, 0.5], ["O", "18f", 0.0244, 0.1888, 0.8769], ["O", "18f", 0.0277, 0.2105, 0.3999]], "relaxed_in": "r²SCAN", "starting_structure": "a guess, made by putting other elements into another crystal's structure, with its cell estimated from like compounds, by learned potentials and a fit to DFT's volumes"}, "ground_state": {"method": "r²SCAN", "program": "dft", "energy_above_hull_meV_per_atom": 32, "magnetic_order": "none"}, "notes_on_the_results": {"notes": ["The remaining notes are on the crystal's structure and ground state.", "Spin–orbit coupling narrows the gap in r²SCAN little, if at all. In our tests on such compounds of Pb, Bi or Po, that gap was typically 20 to 30% narrower than HSE06's, which may itself be too wide."], "on_the_method": {"known_error": "We have no test on bands as narrow as its holes', whose masses depend strongly on the functional, and whose real carriers often hop as small polarons, while in our tests the electrons' masses of 12 semiconductors were 8% off HSE06's."}}, "run_times": {"this_property": ["r²SCAN single point with band energies, 5 runs (20 atoms, 54 k-points): from 8 s (bands at 46 k-points) to 66 s (bands at 320 k-points) on 16 vCPUs (Intel Xeon), summing to 3.0 min.", "BoltzTraP2, band interpolation and Boltzmann transport (20 atoms, 9 bands, 568 irreducible k-points): 6 s on 4 vCPUs (AMD EPYC).", "Together these used 49 vCPU-minutes."]}}